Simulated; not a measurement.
{"formula": "Sc2WO6", "space_group": "P321", "property": "lattice thermal conductivity", "of": {"temperature_K": 300}, "method": {"name": "the phonons' Boltzmann equation with three-phonon, four-phonon and isotope scattering, and wave-like tunnelling between branches, on forces from r²SCAN", "program": "The DFT code, phono3py 4.13 and FourPhonon 1.3, with our own scripts for the force constants", "known_error": "In our test of r²SCAN near 300 K on 44 crystals that are bonded in three dimensions, it lay typically 13% above single crystals' measured values and 50% above polycrystals', and one in ten was off by a factor of 2."}, "notes": ["The crystal is taken as perfectly ordered, and any mixing of its elements on one kind of site, as in a solid solution, would usually lower the conductivity, and greatly if their masses differ widely.", "The conductivity is a mean over directions, for the perfect lattice as it is at 0 K, whether or not that survives to this temperature.", "The force constants were fitted to the forces in 52 randomly displaced supercells, with Born charges found by perturbation theory with r²SCAN.", "The strongest bonds set the cubic forces' share, which says little of a loosely held atom.", "The carriers' medians are weighted by the heat that each mode carries, and that of the free path needn't be the product of the other two. These medians follow whichever modes still carry the heat, so more scattering can raise them.", "Branches are counted from the lowest at each wavevector.", "The phonons' mesh has 225 wavevectors, and a listed mode's share of the heat is that of all its equivalent wavevectors together. The modes nearest Γ also stand for the longer waves that the mesh misses, so their shares, and those of the lowest frequencies, depend on the mesh.", "Tunnelling between branches is in the conductivity, and is left out of the shares of the heat and of the medians.", "The grains' walls are taken to scatter every phonon. The values by axis within one grain have the bulk crystal's tunnelling.", "An element's sites are numbered in the order in which the structure lists them.", "Wavevectors q are in the reciprocal axes of the conventional cell.", "The values leave out spin–orbit coupling.", "The remaining notes are on the crystal's structure and ground state.", "In a wide-gap oxide of Ti, V, Nb, Ta, Mo or W, the gap in r²SCAN is typically 0 to 15% below the measured edge of absorption, by our tests."], "structure": {"cell": {"a": 8.737, "c": 4.773}, "sites": [["Sc", "3e", 0.3665, 0, 0], ["Sc", "3f", 0.7027, 0, 0.5], ["W", "1a", 0, 0, 0], ["W", "2d", "1/3", "2/3", 0.4995], ["O", "6g", 0.0891, 0.2094, 0.2226], ["O", "6g", 0.1245, 0.5805, 0.2746], ["O", "6g", 0.2229, 0.4568, 0.7248]], "relaxed_in": "r²SCAN", "starting_structure": "a guess, made by putting other elements into another crystal's structure, and relaxing or resizing it with learned potentials"}, "values": {"conductivity_W_per_m_K": 4.3, "isotopically_pure_conductivity_W_per_m_K": 4.3, "conductivity_in_100_nm_grains_W_per_m_K": 2.8, "conductivity_by_axis_within_one_100_nm_grain_W_per_m_K": {"a": 2.7, "b": 2.7, "c": 2.9}, "frequency_below_which_heat_is_carried_in_100_nm_grains_cm-1": {"50%": 59, "90%": 224}, "percent_of_heat_by_the_lowest_three_branches_in_100_nm_grains": 69, "lattice_thermal_diffusivity_mm2_per_s": 1.6, "isochoric_heat_capacity_MJ_per_m3_K": 2.65, "heat_carriers": {"median_free_path_nm": 66, "median_speed_km_per_s": 3.0, "median_lifetime_ps": 15, "percent_of_heat_capacity_that_carries_half_the_heat": 0.31}, "frequency_below_which_heat_is_carried_cm-1": {"50%": 53, "90%": 130}, "percent_of_heat_by_frequency_cm-1": {"0 to 50": 43, "50 to 75": 37, "75 to 100": 4, "100 to 125": 6, "125 to 150": 1, "150 to 175": 1, "175 to 200": 1, "200 to 225": 2, "225 to 250": 1, "over 250": 4}, "percent_of_heat_by_branch": {"1": 32, "2": 28, "3": 22, "4": 1, "5": 1, "6": 1, "7 to 81": 16}, "modes_that_carry_the_most_heat": [{"branch": 3, "at": "q = (1/5, 0, 0)", "equivalent_wavevectors": 6, "frequency_cm-1": 59, "speed_km_per_s": 6.3, "lifetime_ps": 17, "percent_of_heat": 11.8}, {"branch": 2, "at": "q = (1/5, 0, 0)", "equivalent_wavevectors": 6, "frequency_cm-1": 32, "speed_km_per_s": 3.5, "lifetime_ps": 40, "percent_of_heat": 8.5}, {"branch": 1, "at": "q = (0, 1/5, 1/9)", "equivalent_wavevectors": 6, "frequency_cm-1": 36, "speed_km_per_s": 2.9, "lifetime_ps": 53, "percent_of_heat": 6.6}, {"branch": 1, "at": "q = (1/5, 0, 0)", "equivalent_wavevectors": 6, "frequency_cm-1": 31, "speed_km_per_s": 3.4, "lifetime_ps": 28, "percent_of_heat": 5.9}, {"branch": 3, "at": "q = (0, 0, 1/9)", "equivalent_wavevectors": 2, "frequency_cm-1": 47, "speed_km_per_s": 5.6, "lifetime_ps": 28, "percent_of_heat": 5.0}, {"branch": 2, "at": "q = (0, 1/5, 1/9)", "equivalent_wavevectors": 6, "frequency_cm-1": 41, "speed_km_per_s": 3.2, "lifetime_ps": 32, "percent_of_heat": 4.8}, {"branch": 1, "at": "q = (1/5, 0, 1/9)", "equivalent_wavevectors": 6, "frequency_cm-1": 36, "speed_km_per_s": 2.9, "lifetime_ps": 36, "percent_of_heat": 4.5}, {"branch": 1, "at": "q = (0, 0, 1/9)", "equivalent_wavevectors": 2, "frequency_cm-1": 27, "speed_km_per_s": 3.8, "lifetime_ps": 35, "percent_of_heat": 2.8}], "heat_capacity_weighted_anharmonic_linewidth_percent_of_frequency": 2.6, "cubic_forces_at_classical_thermal_displacements_percent_of_harmonic": 15, "four_phonon_percent_of_heat_carrying_phonons_scattering": 4, "tunnelling_percent_of_conductivity": 15}, "ground_state": {"method": "r²SCAN", "program": "dft", "energy_above_hull_meV_per_atom": 0, "magnetic_order": "none"}, "notes_on_the_results": {"notes": ["The conductivity is the same in every direction, to within 0.1%.", "The conductivity would be 4% higher without four-phonon scattering, and unchanged in the relaxation-time approximation.", "Our own correction for the longest sound waves, which phono3py's mesh samples poorly, gives 20% of the conductivity.", "Tunnelling isn't calculated again for the mean values without four-phonon scattering, with one isotope of each element and in grains, but is held at 0.63 W/(m K).", "By the fitted force constants, the lowest optical mode at Γ is 75 cm⁻¹, moving the atoms mostly along c, with 75% of its kinetic energy on W (39% on W1 and 36% on W2) and 21% on Sc (16% on Sc2); and the lowest mode of the waves that double the cell, at M, is 67 cm⁻¹, moving the atoms mostly perpendicular to c, with 58% of its kinetic energy on W (57% on W2), 25% on Sc (16% on Sc2) and 17% on O.", "A separate calculation of its harmonic spectrum, by frozen waves, found no imaginary mode at its own wavevectors."]}, "run_times": {"this_property": ["Drawing of randomly displaced supercells: 3 s on 4 vCPUs (Intel Xeon).", "r²SCAN single point, 56 runs: from 12 s (81 atoms, 4 k-points) to 52 s (135 atoms, 2×2×2 k-mesh) on 16 vCPUs (AMD EPYC), summing to 20 min.", "r²SCAN DFPT permittivity and Born charges with their ground state (27 atoms, 36 k-points, further k-points of its own for the field's response): 27 s on 16 vCPUs (AMD EPYC).", "phono3py and FourPhonon, phonon Boltzmann transport with three-phonon scattering and randomly sampled four-phonon processes, after a fit of force constants to given forces (27 atoms, 225 three-phonon q-points): 4.7 min on 16 vCPUs (Intel Xeon).", "Together these used 6.6 vCPU-hours."]}}